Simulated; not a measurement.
{"property": "how strain changes a point defect's energies", "host": "monoclinic HfO2", "formula": "HfO2", "defect": "Co on a site of Hf", "symbol": "Co_Hf", "method": "Plane-wave PAW DFT, in a supercell of 144 sites with one k-point away from Γ, Gaussian smearing of 0.01 eV and no symmetry, at 0 K and without vibrations, dispersion or spin–orbit coupling. Each charge starts from its own lowest site, structure and spin, which a search of many sites, rebonded shapes and random moves had found in r²SCAN and HSE06, without strain. HSE06 relaxed the atoms to 0.005 eV/Å without strain, and to 0.01 at each strain of the series. DD-r²SCAN and r²SCAN each moved the atoms again, without strain. Each method has its own lattice and elastic constants, and its cutoff's middle is 510 eV in HSE06, 570 eV in DD-r²SCAN and 570 eV in r²SCAN. DD-r²SCAN is a dielectric-dependent global hybrid on r²SCAN, whose 22.0% of exact exchange is the inverse of r²SCAN's optical permittivity. Each relaxed cell was searched for lower electronic states, with an open shell's net spin held. A strained one starts from the unstrained structure and magnetic order, so another form may come lower under strain. Dipoles come from the stress less the perfect supercell's, averaged over the defect's own symmetry. Charged formation energies have Kumagai and Oba's correction, with r²SCAN's static permittivity and its slope in the strain. Their dipoles take the band edge's own slope, in place of the program's estimated offset.", "known_error": "Against measurements, and as a share of their mean size, HSE06 missed the volumes of 12 dopants in Si, Ge, GaAs and diamond by 20% on average, the pressure shifts of 16 levels in Si, Ge, GaAs and InP by 19%, and the traceless dipoles of 6 defects in Si and diamond by 26%, with every clear sign right. Most of those levels' shifts are largely the band's own. No other host was checked, and so no oxide or nitride.", "definitions": "Strain and stress are positive in tension. The conventional cell's a lies along x and its b in the plane of x and y, and tensors are listed as xx, yy, zz, yz, xz and xy. The elastic dipole is minus the formation energy's slope in the strain, with the atoms' chemical potentials fixed. The relaxation volume is that energy's slope in the pressure, where 1 Å³ is 6.24 meV/GPa. It's the crystal's change of volume at a fixed number of sites. An atom's listed neighbours are only its nearest, and may leave out bonds that are over about a tenth longer. A charged defect's values depend on where its electrons go, and have the Fermi level tied to the valence band's top unless they name the conduction band. Where a strain splits either edge, dipoles and slopes take its mean, while the series takes the highest valence state and the lowest conduction one. Under biaxial strain the crystal is a film on the named plane with a free face, and under uniaxial stress a bar along the named direction with free sides, both by linear elasticity. The values hold only for the printed form and its copies under the host's symmetry. Any form on an unlike site or along an unlike bond wasn't strained, though it can lie close in energy and have slopes of the other sign.", "notes": ["By the search it can also take the charge 0, +1 and +2, at which it wasn't strained.", "All the methods share a supercell and k-point that needn't have the host's symmetry. Where an unpaired electron has nearly equal orbitals to choose from, that can pick one or turn the dipole."], "host_crystal": {"space_group": "P2_1/c", "a_b_c_Å": {"HSE06": [5.127, 5.174, 5.302], "DD-r²SCAN": [5.102, 5.164, 5.274], "r²SCAN": [5.113, 5.182, 5.295]}, "β_in_HSE06_degrees": 99.6, "volume_per_atom_Å3": {"HSE06": 11.56, "DD-r²SCAN": 11.42, "r²SCAN": 11.53}, "bulk_modulus_GPa": {"HSE06": 209, "DD-r²SCAN": 202, "r²SCAN": 195}, "elastic_constants_in_HSE06_GPa": {"C11": 358, "C12": 180, "C13": 107, "C15": 45, "C22": 421, "C23": 174, "C25": -9, "C33": 305, "C35": 2, "C44": 97, "C46": -11, "C55": 101, "C66": 141}, "band_gap_eV": {"HSE06": 5.72, "DD-r²SCAN": 6.59, "r²SCAN": 4.59}, "gap_under_pressure_meV_per_GPa": {"HSE06": 0.4, "DD-r²SCAN": 7.8, "r²SCAN": 5.4}, "dipole_to_add_per_unit_charge_for_the_conduction_band_in_HSE06_eV": [0.9, 1.7, -2.1, 0.0, -2.7, 0.0]}, "states": [{"charge": -1, "net_spin_μB": 4, "structure_in_HSE06": {"point_group_within_0.04_Å": "1", "in_words": "One Co has 5 O at 1.90 to 2.25 Å, and lies 0.18 Å from a site of Hf, which in the perfect crystal has 7 neighbours at a mean 2.15 Å. The largest moments, in μB, are 3.19 on Co, 0.18 on O, 0.16 on O and 0.13 on O.", "nearest_atoms_Å": ["Co 0.00 0.00 0.00", "O 1.53 -1.12 0.20", "O 0.97 1.46 -0.82", "O 0.64 0.67 1.79", "O -1.67 1.08 0.85", "O -0.79 -1.45 -1.53"]}, "Bader_charges_and_volumes_in_HSE06": "Co +1.81 e and 8.2 Å³; the perfect host's Hf +2.77 e and 9.8 Å³; the perfect host's O -1.39 e and 12.5 Å³", "elastic_dipole_eV": {"HSE06": [-1.5, -6.6, -2.6, -0.4, 0.6, -1.8], "DD-r²SCAN": [-1.2, -7.6, -1.3, -0.2, 0.5, -1.9], "r²SCAN": [-0.9, -6.3, -1.8, -0.2, 0.0, -1.4]}, "relaxation_volume_Å3": {"HSE06": -2.1, "DD-r²SCAN": -1.4, "r²SCAN": -1.4}, "relaxation_volume_with_the_Fermi_level_at_the_conduction_band_Å3": {"HSE06": -2.2, "DD-r²SCAN": -2.6, "r²SCAN": -2.3}, "slopes_of_the_formation_energy": {"meV_per_%_of_biaxial_strain": {"(0 0 1)": {"HSE06": 59, "DD-r²SCAN": 77, "r²SCAN": 54}}, "meV_per_%_of_strain_under_uniaxial_stress": {"[1 0 0]": {"HSE06": -11, "DD-r²SCAN": -17, "r²SCAN": -17}}}}, {"charge": -2, "net_spin_μB": 3, "structure_in_HSE06": {"point_group_within_0.04_Å": "1", "in_words": "One Co has 6 O at 2.05 to 2.29 Å and 1 O at 2.46 Å, and lies on a site of Hf, which in the perfect crystal has 7 neighbours at a mean 2.15 Å. The largest moments, in μB, are 2.72 on Co.", "nearest_atoms_Å": ["Co 0.00 0.00 0.00", "O 1.73 -1.08 0.26", "O 1.14 1.55 -0.80", "O 0.73 0.73 1.88", "O -0.71 -1.45 -1.51", "O -1.68 1.17 0.98", "O -1.18 -1.57 1.17", "O -1.26 1.15 -1.77"]}, "Bader_charges_and_volumes_in_HSE06": "Co +1.44 e and 9.5 Å³", "elastic_dipole_eV": {"HSE06": [7.9, -1.3, -0.9, 0.2, -0.7, 0.0], "DD-r²SCAN": [8.8, -1.9, 1.3, 0.3, -1.1, 0.0], "r²SCAN": [7.8, -2.2, 0.3, 0.3, -1.0, 0.1]}, "relaxation_volume_Å3": {"HSE06": 2.1, "DD-r²SCAN": 3.6, "r²SCAN": 2.9}, "relaxation_volume_with_the_Fermi_level_at_the_conduction_band_Å3": {"HSE06": 2.0, "DD-r²SCAN": 1.1, "r²SCAN": 1.2}, "slopes_of_the_formation_energy": {"meV_per_%_of_biaxial_strain": {"(0 0 1)": {"HSE06": -76, "DD-r²SCAN": -60, "r²SCAN": -56}}, "meV_per_%_of_strain_under_uniaxial_stress": {"[1 0 0]": {"HSE06": -88, "DD-r²SCAN": -101, "r²SCAN": -92}}}}], "levels": [{"transition": "(-1/-2)", "above_the_valence_band_eV": {"HSE06": 2.15, "DD-r²SCAN": 2.59, "r²SCAN": 1.79}, "growth_of_its_distance_from_the_valence_band_meV_per_GPa": {"HSE06": 26, "DD-r²SCAN": 31, "r²SCAN": 27}, "growth_of_its_distance_from_the_conduction_band_meV_per_GPa": {"HSE06": -26, "DD-r²SCAN": -23, "r²SCAN": -21}}], "agreement_of_the_methods": "Each of the defect's volumes and slopes has 3 methods. Of the 10 that aren't close to zero, they agree on every sign, and their range is a median 28% of the largest size. They agree on the order of the charges' volumes.", "series_in_HSE06": {"hydrostatic_pressure": {"volume_change_%": [-1.5, 0.0, 1.5], "pressure_GPa": [3.05, 0.0, -3.16], "band_gap_eV": [5.732, 5.718, 5.723], "charge_-1": {"change_in_formation_energy_meV": [-33, 0, 46], "mean_distance_from_Co_to_its_3_nearest_O_Å": [1.953, 1.95, 1.944]}, "charge_-2": {"change_in_formation_energy_meV": [57, 0, -30], "mean_distance_from_Co_to_its_6_nearest_O_Å": [2.165, 2.177, 2.191]}, "(-1/-2)_above_the_valence_band_eV": [2.241, 2.151, 2.074]}, "biaxial_strain_on_(0 0 1)": {"strain_%": [-2.0, -1.0, 0.0, 1.0, 2.0], "stress_GPa": [-8.91, -4.41, 0.0, 4.24, 8.28], "volume_change_per_unit_strain": 1.08, "band_gap_eV": [5.882, 5.782, 5.718, 5.67, 5.63], "rise_of_the_valence_top_beyond_its_mean_slope_meV": [-37, -8, 0, -7, -28], "charge_-1": {"change_in_formation_energy_meV": [-131, -64, 0, 53, 90], "mean_distance_from_Co_to_its_3_nearest_O_Å": [1.947, 1.949, 1.95, 1.949, 1.946]}, "charge_-2": {"change_in_formation_energy_meV": [170, 78, 0, -74, -144], "mean_distance_from_Co_to_its_6_nearest_O_Å": [2.14, 2.158, 2.177, 2.196, 2.216]}, "(-1/-2)_above_the_valence_band_eV": [2.452, 2.293, 2.151, 2.025, 1.917]}, "uniaxial_stress_along_[1 0 0]": {"strain_%": [-1.0, 0.0, 1.0], "stress_GPa": [-2.48, 0.0, 2.59], "volume_change_per_unit_strain": 0.49, "band_gap_eV": [5.737, 5.718, 5.7], "charge_-1": {"change_in_formation_energy_meV": [12, 0, -10], "mean_distance_from_Co_to_its_3_nearest_O_Å": [1.953, 1.95, 1.941]}, "charge_-2": {"change_in_formation_energy_meV": [89, 0, -88], "mean_distance_from_Co_to_its_6_nearest_O_Å": [2.174, 2.177, 2.181]}, "(-1/-2)_above_the_valence_band_eV": [2.228, 2.151, 2.073]}}, "run_times": ["HSE06 relaxation and search for lower states of the perfect supercell, in the DFT code (144 atoms): 42 s on one H200.", "HSE06 relaxation and search for lower states, in the DFT code, 2 runs (144 atoms): 55 to 62 s each on one H200.", "HSE06 relaxations and searches for lower states under strain of the perfect supercell, in the DFT code, 2 runs (144 atoms): 76 to 92 s each on one H200.", "HSE06 relaxations and searches for lower states under strain of the perfect supercell, in the DFT code (144 atoms): 138 s on one H100.", "HSE06 relaxations and searches for lower states under strain, in the DFT code, 2 runs (144 atoms): 339 to 450 s each on one H200.", "DD-r²SCAN relaxation and search for lower states of the perfect supercell, in the DFT code (144 atoms): 56 s on one H200.", "DD-r²SCAN relaxation and search for lower states, in the DFT code (144 atoms): 88 s on one H200.", "DD-r²SCAN relaxation and search for lower states, in the DFT code (144 atoms): 72 s on one H100.", "r²SCAN relaxation and search for lower states of the perfect supercell, in the DFT code (144 atoms): 178 s on 16 vCPUs (AMD EPYC).", "r²SCAN relaxation and search for lower states, in the DFT code, 2 runs (144 atoms): 235 to 366 s each on 16 vCPUs (AMD EPYC)."]}